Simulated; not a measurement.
{"series": "Adsorption of the methylaluminium chlorides on bare Cu₂O(111)", "what_changes": "the number of Cl", "about": "These values are gathered from the members' own records, and the series may have further members that aren't given here. A pair of members is compared in the methods that have both. The methods disagree on it if two put it in opposite orders, each by more than any stated margin, and it's otherwise too close to tell if one is within that margin. Signs are counted likewise. A percentage is null where the mean size is within the margin. Agreement between methods doesn't show that they're right.", "quantities": [{"quantity": "adsorption energy, in eV", "methods_and_checks": ["Plane-wave PAW DFT, with one adsorbate in a periodic slab's cell. A learned potential proposed the poses, r²SCAN+rVV10 relaxed the best, and the other functionals took its lowest structure, which they relaxed again on metals and left as it was elsewhere, so another form may be lower in them. Each value is for the lowest structure found in which the adsorbate stays whole, counted from the clean slab and the free adsorbate, and is negative for binding. A member that reacted in every start, or in effect in its lowest structure, is missing. Reactions weren't searched for and no barrier was calculated, so a member with no remark on a lower product may be only metastable too. Members can also differ in their cell, as each one's coverage shows, and unlike surfaces in their slab's thickness and in how fully they're ended."], "members": [{"member": "AlMe3", "note": "0.8 per nm²; C bonded to the surface's Cu at 1.94 Å; counted from another form of the clean slab, 0.12 eV below its first in r²SCAN+rVV10; counted from the monomer, though its vapour can be largely dimers; the search also met a lower product of a reaction, at -4.03 eV in r²SCAN+rVV10; its class is unchecked against measurements", "r²SCAN+rVV10": -2.42, "rev-vdW-DF2": -2.08, "RPBE-D3": -2.35, "HSE06-D3": -2.68, "ωB97M-V": -2.63}, {"member": "AlMe2Cl", "note": "0.8 per nm²; Cl bonded to the surface's Cu at 2.20 Å; counted from a metastable form of the clean slab; counted from the monomer, though its vapour can be largely dimers; the search also met a lower product of a reaction, at -3.92 eV in r²SCAN+rVV10; its class is unchecked against measurements", "r²SCAN+rVV10": -2.81, "rev-vdW-DF2": -2.51, "RPBE-D3": -2.5, "HSE06-D3": -3.25, "ωB97M-V": -3.3}, {"member": "AlCl3", "note": "0.8 per nm²; Cl bonded to the surface's Cu at 2.21 Å; counted from a metastable form of the clean slab; counted from the monomer, though its vapour can be largely dimers; its class is unchecked against measurements; its own record has a doubt", "r²SCAN+rVV10": -3.43, "rev-vdW-DF2": -3.1, "RPBE-D3": -3.04, "HSE06-D3": -3.93, "ωB97M-V": -3.89}], "agreement": {"margin": 0.05, "all methods": {"on_each_member's_sign": {"agree": 3, "disagree": 0}, "on_each_pair's_order": {"agree": 3, "disagree": 0}}, "rev-vdW-DF2 against r²SCAN+rVV10": {"on_each_member's_sign": {"agree": 3, "disagree": 0}, "on_each_pair's_order": {"agree": 3, "disagree": 0}, "mean_difference": 0.323, "mean_absolute_difference_as_percent_of_the_mean_size": 11.2, "mean_absolute_difference_in_changes_between_members_as_percent_of_their_mean_size": 4.0}, "RPBE-D3 against r²SCAN+rVV10": {"on_each_member's_sign": {"agree": 3, "disagree": 0}, "on_each_pair's_order": {"agree": 3, "disagree": 0}, "mean_difference": 0.257, "mean_absolute_difference_as_percent_of_the_mean_size": 8.9, "mean_absolute_difference_in_changes_between_members_as_percent_of_their_mean_size": 31.7}, "HSE06-D3 against r²SCAN+rVV10": {"on_each_member's_sign": {"agree": 3, "disagree": 0}, "on_each_pair's_order": {"agree": 3, "disagree": 0}, "mean_difference": -0.4, "mean_absolute_difference_as_percent_of_the_mean_size": 13.9, "mean_absolute_difference_in_changes_between_members_as_percent_of_their_mean_size": 23.8}, "ωB97M-V against r²SCAN+rVV10": {"on_each_member's_sign": {"agree": 3, "disagree": 0}, "on_each_pair's_order": {"agree": 3, "disagree": 0}, "mean_difference": -0.387, "mean_absolute_difference_as_percent_of_the_mean_size": 13.4, "mean_absolute_difference_in_changes_between_members_as_percent_of_their_mean_size": 27.7}}}]}